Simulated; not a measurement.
{"series": "OH replaced by Br, on hydroxylated monoclinic HfO₂(-111), with 2.3 terminal OH and 2.3 bridging OH per nm²", "what_changes": "the coverage", "about": "These values are gathered from the members' own records, and the series may have further members that aren't given here. A pair of members is compared in the methods that have both. The methods disagree on it if two put it in opposite orders, each by more than any stated margin, and it's otherwise too close to tell if one is within that margin. Signs are counted likewise. A percentage is null where the mean size is within the margin. Agreement between methods doesn't show that they're right.", "quantities": [{"quantity": "the mean energy of OH(surface) + HBr(g) → Br(surface) + H₂O(g), in eV", "methods_and_checks": ["r²SCAN+rVV10, on the lowest structures that a search on learned potentials and DFT's relaxations found. A mean or a change counts from the starting surface. RPBE, rev-vdW-DF2 and HSE06 are single points on the r²SCAN+rVV10 structures and lattice, and of those only rev-vdW-DF2 has dispersion. The cell keeps the untreated lattice, so a modified layer can be strained. Energies have no zero-point, thermal or spin–orbit terms, and none is a barrier. These values haven't been checked against measurements."], "members": [{"member": "0.8 per nm², or 1/3 for each (1×1) cell of the unreconstructed face", "note": "The added atoms lie on the surface, and break none of its back bonds.", "r²SCAN+rVV10": -0.67, "RPBE": -0.3, "rev-vdW-DF2": -0.52, "HSE06": -0.51}, {"member": "1.5 per nm², or 2/3 for each (1×1) cell of the unreconstructed face", "note": "The added atoms lie on the surface, and break none of its back bonds.", "r²SCAN+rVV10": -0.65, "RPBE": -0.4, "rev-vdW-DF2": -0.54, "HSE06": -0.57}, {"member": "3.1 per nm², or 4/3 for each (1×1) cell of the unreconstructed face", "note": "The added atoms lie on the surface, and break none of its back bonds.", "r²SCAN+rVV10": -0.48, "RPBE": -0.27, "rev-vdW-DF2": -0.39, "HSE06": -0.43}, {"member": "4.6 per nm², or 2 for each (1×1) cell of the unreconstructed face", "note": "The added atoms lie on the surface, and break none of its back bonds.", "r²SCAN+rVV10": -0.31, "RPBE": -0.12, "rev-vdW-DF2": -0.24, "HSE06": -0.26}], "agreement": {"margin": 0.03, "all methods": {"on_each_member's_sign": {"agree": 4, "disagree": 0}, "on_each_pair's_order": {"agree": 4, "disagree": 0, "too_close_to_tell": 2}}, "RPBE against r²SCAN+rVV10": {"on_each_member's_sign": {"agree": 4, "disagree": 0}, "on_each_pair's_order": {"agree": 4, "disagree": 0, "too_close_to_tell": 2}, "mean_difference": 0.255, "mean_absolute_difference_as_percent_of_the_mean_size": 48.3, "mean_absolute_difference_in_changes_between_members_as_percent_of_their_mean_size": 46.4}, "rev-vdW-DF2 against r²SCAN+rVV10": {"on_each_member's_sign": {"agree": 4, "disagree": 0}, "on_each_pair's_order": {"agree": 5, "disagree": 0, "too_close_to_tell": 1}, "mean_difference": 0.105, "mean_absolute_difference_as_percent_of_the_mean_size": 19.9, "mean_absolute_difference_in_changes_between_members_as_percent_of_their_mean_size": 20.8}, "HSE06 against r²SCAN+rVV10": {"on_each_member's_sign": {"agree": 4, "disagree": 0}, "on_each_pair's_order": {"agree": 5, "disagree": 0, "too_close_to_tell": 1}, "mean_difference": 0.085, "mean_absolute_difference_as_percent_of_the_mean_size": 16.1, "mean_absolute_difference_in_changes_between_members_as_percent_of_their_mean_size": 28.8}}}, {"quantity": "the rise of the vacuum level over the slab's inside, in eV", "methods_and_checks": ["r²SCAN+rVV10, on the lowest structures that a search on learned potentials and DFT's relaxations found. A mean or a change counts from the starting surface. RPBE, rev-vdW-DF2 and HSE06 are single points on the r²SCAN+rVV10 structures and lattice, and of those only rev-vdW-DF2 has dispersion. The cell keeps the untreated lattice, so a modified layer can be strained. Energies have no zero-point, thermal or spin–orbit terms, and none is a barrier. These values haven't been checked against measurements."], "members": [{"member": "0.8 per nm², or 1/3 for each (1×1) cell of the unreconstructed face", "r²SCAN+rVV10": -0.13, "RPBE": -0.12, "rev-vdW-DF2": -0.12, "HSE06": -0.15}, {"member": "1.5 per nm², or 2/3 for each (1×1) cell of the unreconstructed face", "r²SCAN+rVV10": 0.22, "RPBE": 0.23, "rev-vdW-DF2": 0.2, "HSE06": 0.2}, {"member": "3.1 per nm², or 4/3 for each (1×1) cell of the unreconstructed face", "r²SCAN+rVV10": 0.74, "RPBE": 0.74, "rev-vdW-DF2": 0.69, "HSE06": 0.73}, {"member": "4.6 per nm², or 2 for each (1×1) cell of the unreconstructed face", "r²SCAN+rVV10": 1.14, "RPBE": 1.11, "rev-vdW-DF2": 1.04, "HSE06": 1.13}], "agreement": {"margin": 0.03, "all methods": {"on_each_member's_sign": {"agree": 4, "disagree": 0}, "on_each_pair's_order": {"agree": 6, "disagree": 0}}, "RPBE against r²SCAN+rVV10": {"on_each_member's_sign": {"agree": 4, "disagree": 0}, "on_each_pair's_order": {"agree": 6, "disagree": 0}, "mean_difference": -0.0025, "mean_absolute_difference_as_percent_of_the_mean_size": 2.2, "mean_absolute_difference_in_changes_between_members_as_percent_of_their_mean_size": 3.0}, "rev-vdW-DF2 against r²SCAN+rVV10": {"on_each_member's_sign": {"agree": 4, "disagree": 0}, "on_each_pair's_order": {"agree": 6, "disagree": 0}, "mean_difference": -0.04, "mean_absolute_difference_as_percent_of_the_mean_size": 8.1, "mean_absolute_difference_in_changes_between_members_as_percent_of_their_mean_size": 8.3}, "HSE06 against r²SCAN+rVV10": {"on_each_member's_sign": {"agree": 4, "disagree": 0}, "on_each_pair's_order": {"agree": 6, "disagree": 0}, "mean_difference": -0.015, "mean_absolute_difference_as_percent_of_the_mean_size": 2.7, "mean_absolute_difference_in_changes_between_members_as_percent_of_their_mean_size": 0.9}}}]}